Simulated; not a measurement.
{"material": "Fm-3m Co₂MnSi(111) on R-3c Al₂O₃(0001)", "family": "metals on semiconductors and insulators", "design": {"substrate": "Al2O3", "film": "Co2MnSi", "fit": 1}, "method": "One abrupt interface between two stoichiometric slabs in vacuum, at 0 K, with the film strained to the substrate. Indices are on the axes of each space group's standard setting. Each crystal was relaxed beforehand in r²SCAN+rVV10 in VASP. The learned potential PET-MAD ranked its faces and endings, and with D3 chose the arrangement, and but for magnetic metals and some other magnets set the film's thinning and inner displacements and each slab's far face, which DFT holds as they are. r²SCAN+rVV10 in our DFT code (PAW, 480 eV, dipole correction) relaxed up to 6 Å on each side of the interface, and the same atoms of each slab alone, for up to three pairs of endings. The values are those of the pair with the highest work of separation less the cost of its two cuts, which is the potential's less what the bare slabs gain in DFT. Band edges are those of the unstrained bulk crystals in HSE06, plus any spin–orbit shift from r²SCAN in VASP, lined up by the atoms' potentials in each slab's middle, and followed to the interface along any field there.", "check_against_measurements": {"summary": "The barriers were compared with published measurements on 249 pairs, whatever face was measured and with a pair's two barriers related by its measured gap, and were 0.45 eV off for electrons and 0.53 for holes (root mean square), with the largest misses on wide gaps. Their differences between two substrates under one metal beat predicting none, though for electrons only narrowly without the gaps of over 5 eV, but those between two metals on one substrate didn't: they were 0.44 eV off against 0.38, though 70% of those measured at 0.2 eV or more had the right sign. The works were compared with those of 62 pairs, mostly from liquid drops on ceramics or glass and then raised by 28% (the median by which the solid metals' calculated surface energies exceed their liquids' measured surface tensions), and were 0.76 J/m² too high on average, most of all on nitrides, SiC and diamond, and their differences were worse than predicting none (1.04 against 0.54 J/m²). The dipole is unchecked. Where two metals' barriers were calculated to differ by 0.65 eV or more, the measured difference was typically a third of that, so a ranking of metals is the calculation's, and may not hold in real contacts. The 25 electron barriers that were calculated at 0.6 eV or less, with 1.5 eV or more for holes, were 0.5 eV too low on average. About a fifth of the library was added after this comparison: most of its magnets, ordered alloys and semimetals, every crystal of over 24 atoms, and those with Pr, Nd or a noble gas. Eleven electron barriers with those metals, seven of them Cr's, were then 0.77 eV off, or 0.43 without Cr on BN, which was 2.2 eV too low. Three more were stopped unfinished.", "properties": {"electron barrier": {"bar": "missed, with an error in a change of substrate of 0.63 eV, against a bar of 0.40 and 1.31 for predicting no change", "least_change_taken_as_resolved": "0.65 eV"}, "hole barrier": {"bar": "missed, with an error in a change of substrate of 0.80 eV, against a bar of 0.40 and 1.71 for predicting no change", "least_change_taken_as_resolved": "0.8 eV"}}, "failed": {"a barrier's change between two metals on one substrate": "an error of 0.44 eV, against a bar of 0.40 and 0.38 for predicting no change", "work of separation": "an error in a change of 1.04 J/m², against a bar of 0.45 and 0.54 for predicting no change"}}, "known_limit": "Against measurements of liquid metals on crystals with a gap, this method's works of separation did worse than predicting no change. They are those of ideal, clean faces, and can be many times the measured ones, above all on diamond, SiC and nitrides. Our DFT code often warns that a k-mesh, which is shifted off Γ, lacks the crystal's symmetry. For 107 bulk crystals with that warning, the HSE06 gaps were within 0.1 eV of VASP's. Its effect on the slabs is untested.", "warnings": ["Nothing tests how far the two crystals would react in time, or whether this interface could be grown. Other faces, endings or oxygen contents can give very different values."], "caution": "Some of these results are doubtful; see the notes after them.", "substrate": {"formula": "Al2O3", "space_group": "R-3c", "lattice_lengths_A": [4.749, 4.749, 12.952], "face": "(0001)", "cells_in_the_ending": 1, "outer_planes_before_relaxing": "Al, O₃ at 0.8 Å, Al at 1.7 Å, Al at 2.2 Å", "on_the_relaxed_bare_face": "each element's outermost atom lies at a depth of 0.0 Å for Al and 0.2 Å for O", "hse06_gap_eV": 8.2, "r2scan_rvv10_gap_without_spin_orbit_coupling_eV": 7.18, "spin_orbit_coupling_included": false, "bare_ionisation_energy_eV": 7.6, "bare_electron_affinity_eV": -0.59}, "film": {"formula": "Co2MnSi", "space_group": "Fm-3m", "lattice_lengths_A": [5.573, 5.573, 5.573], "face": "(111)", "cells_in_the_ending": 1, "outer_planes_before_relaxing": "Mn, Co at 0.8 Å, Si at 1.6 Å, Co at 2.4 Å", "on_the_relaxed_bare_face": "each element's outermost atom lies at a depth of 0.0 Å for Mn, 0.9 Å for Co and 1.7 Å for Si", "note": "The lattice lengths are the unstrained crystal's, and the bare levels the strained film's.", "bare_work_function_eV": 4.14}, "fit": "4 cells of Co₂MnSi(111) on 3 of Al₂O₃(0001), with [01-1] along [10-10], in 58.6 Å² and 184 atoms; the film is strained by +4.4% and +4.4% in the plane and −4.8% along its normal", "values": {"electron_barrier_eV": 3.21, "hole_barrier_eV": 4.98, "work_of_separation_J_per_m2": 1.83, "shortest_distance_across_A": 2.17, "interface_dipole_eV": 1.52}, "standard_errors": {}, "definitions": {"electron_barrier_eV": "The substrate's conduction edge less the Fermi level.", "hole_barrier_eV": "The Fermi level less the substrate's valence edge.", "work_of_separation_J_per_m2": "The energy to part the interface into two relaxed slabs, with the film still strained.", "shortest_distance_across_A": "The shortest distance between an atom of the substrate and one of the film.", "interface_dipole_eV": "How far joining raises the film's levels against the substrate's, from where a common vacuum level puts them."}, "search": ["the learned potential PET-MAD, with D3's dispersion, relaxed 48 placings of 3 pairs of endings, and has a work of separation of 1.88 J/m² for this one", "Al₂O₃ ends, before relaxing and in one cell of its face, in Al, O₃ at 0.8 Å, Al at 1.7 Å, Al at 2.2 Å", "Co₂MnSi ends, before relaxing and in one cell of its face, in Mn, Co at 0.8 Å, Si at 1.6 Å, Co at 2.4 Å", "the potential has no spin, and was given Ni in place of Co", "in the search, ferromagnetic Co₂MnSi kept its bulk's structure throughout"], "other_endings": ["in the same DFT with Co₂MnSi ending in Co, Mn at 0.8 Å, Co at 1.6 Å, Si at 2.4 Å, which ranks 0.16 J/m² behind: electron barrier 4.51 eV, hole barrier 3.69 eV, dipole +0.30 eV and work of separation 1.68 J/m², with a bare work function of 4.21 eV for Co₂MnSi and Co–O nearest across (its joined cell's furthest atom, of Co, moved 0.38 Å)", "in the same DFT with Co₂MnSi ending in Si, Co at 0.8 Å, Mn at 1.6 Å, Co at 2.4 Å, which ranks 0.70 J/m² behind: electron barrier 5.45 eV, hole barrier 2.74 eV, dipole +0.51 eV and work of separation 1.00 J/m², with a bare work function of 5.37 eV for Co₂MnSi and Si–O nearest across (its joined cell's furthest atom, of O, moved 0.93 Å)"], "bonding": "shortest distance across 2.17 Å (Mn–O, the film's atom first); contacts within 1.17 times their covalent radii and 0.7 Å of both atoms' shortest: Mn–O 10.2 per nm² at 2.17–2.32 Å, Co–Al 1.7 per nm² at 2.38 Å, Mn–Al 11.9 per nm² at 2.65–2.87 Å", "structure": {"cell_A": [[0.0, 8.226, 0.0], [-7.124, -4.113, 0.0], [0.0, 0.0, 43.2]], "symbols": "Al O O O Al Al O O O Al Al O O O Al Al O O O Al Al O O O Al Al O O O Al Al O O O Al Al O O O Al Al O O O Al Al O O O Al Al O O O Al Al O O O Al Al O O O Al Al O O O Al Al O O O Al Al O O O Al Al O O O Al Al O O O Al Al O O O Al Al O O O Al Al O O O Al Al O O O Al Al O O O Al Al O O O Al Co Si Co Mn Co Si Co Mn Co Si Co Mn Co Si Co Mn Co Si Co Mn Co Si Co Mn Co Si Co Mn Co Si Co Mn Co Si Co Mn Co Si Co Mn Co Si Co Mn Co Si Co Mn Co Si Co Mn Co Si Co Mn Co Si Co Mn Co Si Co Mn", "substrate_atoms": 120, "positions_from_the_learned_potential_A": [[-4.75, 2.74, 7.18], [-3.95, 1.27, 7.37], [-3.87, 4.17, 7.37], [-1.68, 2.78, 7.37], [-2.37, 1.37, 8.25], [-7.12, 4.11, 8.52], [-3.11, 0.09, 9.52], [-0.9, 1.37, 9.52], [-3.11, 2.65, 9.52], [-4.75, 2.74, 10.39], [-2.37, 1.37, 10.85], [-4.02, 4.0, 11.69], [-6.2, 2.74, 11.69], [-4.02, 1.48, 11.69], [-2.37, 4.11, 12.53], [-4.75, 2.74, 13.01], [-3.1, 2.85, 13.85], [-5.67, 4.11, 13.85], [-0.73, 1.26, 13.85], [-2.37, 1.37, 14.69], [-4.75, 0.0, 15.17], [-1.65, 2.63, 16.01], [-3.83, 1.37, 16.01], [-1.65, 0.11, 16.01], [-4.75, 2.74, 16.85], [-2.37, 1.37, 17.33], [-5.48, 1.48, 18.17], [-3.29, 2.74, 18.17], [-5.48, 4.0, 18.17], [-2.39, 4.14, 19.03], [-4.75, 2.74, 19.52], [-4.01, 1.23, 20.33], [-3.81, 4.14, 20.34], [-1.54, 2.82, 20.4], [-2.4, 1.34, 21.39], [-4.73, 0.0, 21.66], [-3.19, 0.08, 22.62], [-0.85, 1.35, 22.45], [-3.12, 2.68, 22.41], [-4.77, 2.76, 23.04], [-7.12, -1.37, 7.18], [-6.32, -2.84, 7.37], [-6.25, 0.06, 7.37], [-4.05, -1.33, 7.37], [-4.75, 5.48, 8.25], [-2.37, 4.11, 8.52], [-5.49, 4.2, 9.52], [-3.27, 5.48, 9.52], [-5.49, -1.46, 9.52], [-7.12, -1.37, 10.39], [-4.75, -2.74, 10.85], [-6.4, -0.11, 11.69], [-1.45, 2.74, 11.69], [-6.4, -2.63, 11.69], [-4.75, -0.0, 12.53], [-7.12, -1.37, 13.01], [-5.48, -1.26, 13.85], [-0.92, 4.11, 13.85], [-3.1, 5.37, 13.85], [-4.75, 5.48, 14.69], [-7.12, 4.11, 15.17], [-4.02, -1.48, 16.01], [-6.2, -2.74, 16.01], [-4.02, 4.22, 16.01], [-0.0, 2.74, 16.85], [-4.75, 5.48, 17.33], [-0.73, 1.48, 18.17], [-5.67, -1.37, 18.17], [-0.73, 4.0, 18.17], [-4.72, 0.0, 19.02], [-0.0, 2.75, 19.33], [-6.42, -2.73, 20.39], [-6.31, -0.07, 20.4], [-4.01, -1.27, 20.37], [-4.71, 5.5, 21.38], [-0.02, 8.21, 21.63], [-5.52, 4.2, 22.38], [-3.21, 5.47, 22.58], [-5.51, -1.41, 22.46], [-7.12, -1.38, 21.78], [-2.37, -1.37, 7.18], [-1.57, 5.38, 7.37], [-1.5, 0.06, 7.37], [-6.43, 2.78, 7.37], [-7.12, 1.37, 8.25], [-4.75, -0.0, 8.52], [-0.74, 4.2, 9.52], [-5.65, 1.37, 9.52], [-0.74, 6.76, 9.52], [-2.37, 6.85, 10.39], [-0.0, 5.48, 10.85], [-1.65, -0.11, 11.69], [-3.83, -1.37, 11.69], [-1.65, 5.6, 11.69], [-0.0, 8.23, 12.53], [-2.37, 6.85, 13.01], [-0.73, 6.97, 13.85], [-3.29, -0.0, 13.85], [-5.48, 1.26, 13.85], [-0.0, 5.48, 14.69], [-2.37, 4.11, 15.17], [-6.4, 2.63, 16.01], [-1.45, 5.48, 16.01], [-6.4, 0.11, 16.01], [-2.37, 6.85, 16.85], [-7.12, 1.37, 17.33], [-3.1, 5.6, 18.17], [-0.92, 6.85, 18.17], [-3.1, -0.11, 18.17], [-0.01, 8.2, 19.01], [-2.37, 6.85, 19.52], [-1.63, 5.39, 20.38], [-1.48, 0.0, 20.36], [-6.43, 2.86, 20.33], [-0.02, 5.51, 21.41], [-2.38, 4.13, 21.67], [-0.76, 4.14, 22.51], [-5.62, 1.36, 22.4], [-0.74, 6.84, 22.6], [-2.38, -1.34, 23.37], [-0.03, 7.03, 36.02], [-5.97, -3.25, 35.26], [-1.22, 0.86, 34.49], [-0.03, 7.03, 33.73], [-5.97, -3.25, 32.96], [-1.22, 0.86, 32.19], [-0.03, 7.03, 31.43], [-5.97, -3.25, 30.66], [-1.22, 0.86, 29.9], [-0.03, 7.03, 29.13], [-5.97, -3.25, 28.36], [-1.22, 0.86, 27.6], [-0.03, 7.03, 26.83], [-5.97, -3.25, 26.07], [-1.22, 0.86, 25.3], [-0.03, 7.03, 24.54], [-3.59, 0.86, 36.02], [-2.41, 2.92, 35.26], [-4.78, 2.92, 34.49], [-3.59, 0.86, 33.73], [-2.41, 2.92, 32.96], [-4.78, 2.92, 32.19], [-3.59, 0.86, 31.43], [-2.41, 2.92, 30.66], [-4.78, 2.92, 29.9], [-3.59, 0.86, 29.13], [-2.41, 2.92, 28.36], [-4.78, 2.92, 27.6], [-3.59, 0.86, 26.83], [-2.41, 2.92, 26.07], [-4.78, 2.92, 25.3], [-3.59, 0.86, 24.54], [-0.03, 2.92, 36.02], [-5.97, 0.86, 35.26], [-1.22, 4.98, 34.49], [-0.03, 2.92, 33.73], [-5.97, 0.86, 32.96], [-1.22, 4.98, 32.19], [-0.03, 2.92, 31.43], [-5.97, 0.86, 30.66], [-1.22, 4.98, 29.9], [-0.03, 2.92, 29.13], [-5.97, 0.86, 28.36], [-1.22, 4.98, 27.6], [-0.03, 2.92, 26.83], [-5.97, 0.86, 26.07], [-1.22, 4.98, 25.3], [-0.03, 2.92, 24.54], [-3.59, 4.98, 36.02], [-2.41, -1.19, 35.26], [-4.78, -1.19, 34.49], [-3.59, 4.98, 33.73], [-2.41, -1.19, 32.96], [-4.78, -1.19, 32.19], [-3.59, 4.98, 31.43], [-2.41, -1.19, 30.66], [-4.78, -1.19, 29.9], [-3.59, 4.98, 29.13], [-2.41, -1.19, 28.36], [-4.78, -1.19, 27.6], [-3.59, 4.98, 26.83], [-2.41, -1.19, 26.07], [-4.78, -1.19, 25.3], [-3.59, 4.98, 24.54]], "relaxed_positions_A": [[-4.75, 2.74, 7.18], [-3.95, 1.27, 7.37], [-3.87, 4.17, 7.37], [-1.68, 2.78, 7.37], [-2.37, 1.37, 8.25], [-7.12, 4.11, 8.52], [-3.11, 0.09, 9.52], [-0.9, 1.37, 9.52], [-3.11, 2.65, 9.52], [-4.75, 2.74, 10.39], [-2.37, 1.37, 10.85], [-4.02, 4.0, 11.69], [-6.2, 2.74, 11.69], [-4.02, 1.48, 11.69], [-2.37, 4.11, 12.53], [-4.75, 2.74, 13.01], [-3.1, 2.85, 13.85], [-5.67, 4.11, 13.85], [-0.73, 1.26, 13.85], [-2.37, 1.37, 14.69], [-4.75, 0.0, 15.17], [-1.65, 2.63, 16.01], [-3.83, 1.37, 16.01], [-1.65, 0.11, 16.01], [-4.75, 2.74, 16.85], [-2.37, 1.37, 17.33], [-5.48, 1.48, 18.17], [-3.29, 2.74, 18.17], [-5.48, 4.0, 18.17], [-2.39, 4.14, 19.04], [-4.74, 2.74, 19.53], [-4.01, 1.23, 20.33], [-3.8, 4.13, 20.33], [-1.52, 2.8, 20.42], [-2.4, 1.31, 21.43], [-4.7, -0.01, 21.62], [-3.18, 0.05, 22.59], [-0.88, 1.29, 22.49], [-3.13, 2.68, 22.41], [-4.74, 2.77, 23.16], [-7.12, -1.37, 7.18], [-6.32, -2.84, 7.37], [-6.25, 0.06, 7.37], [-4.05, -1.33, 7.37], [-4.75, 5.48, 8.25], [-2.37, 4.11, 8.52], [-5.49, 4.2, 9.52], [-3.27, 5.48, 9.52], [-5.49, -1.46, 9.52], [-7.12, -1.37, 10.39], [-4.75, -2.74, 10.85], [-6.4, -0.11, 11.69], [-1.45, 2.74, 11.69], [-6.4, -2.63, 11.69], [-4.75, 0.0, 12.53], [-7.12, -1.37, 13.01], [-5.48, -1.26, 13.85], [-0.92, 4.11, 13.85], [-3.1, 5.37, 13.85], [-4.75, 5.48, 14.69], [-7.12, 4.11, 15.17], [-4.02, -1.48, 16.01], [-6.2, -2.74, 16.01], [-4.02, 4.22, 16.01], [0.0, 2.74, 16.85], [-4.75, 5.48, 17.33], [-0.73, 1.48, 18.17], [-5.67, -1.37, 18.17], [-0.73, 4.0, 18.17], [-4.72, 0.0, 19.02], [0.01, 2.75, 19.34], [-6.41, -2.72, 20.42], [-6.27, -0.05, 20.37], [-4.01, -1.29, 20.37], [-4.7, 5.48, 21.42], [-0.02, 8.17, 21.68], [-5.51, 4.16, 22.4], [-3.22, 5.45, 22.61], [-5.52, -1.38, 22.48], [-7.16, -1.46, 21.83], [-2.37, -1.37, 7.18], [-1.57, 5.38, 7.37], [-1.5, 0.06, 7.37], [-6.43, 2.78, 7.37], [-7.12, 1.37, 8.25], [-4.75, -0.0, 8.52], [-0.74, 4.2, 9.52], [-5.65, 1.37, 9.52], [-0.74, 6.76, 9.52], [-2.37, 6.85, 10.39], [-0.0, 5.48, 10.85], [-1.65, -0.11, 11.69], [-3.83, -1.37, 11.69], [-1.65, 5.6, 11.69], [0.0, 8.23, 12.53], [-2.37, 6.85, 13.01], [-0.73, 6.97, 13.85], [-3.29, 0.0, 13.85], [-5.48, 1.26, 13.85], [0.0, 5.48, 14.69], [-2.37, 4.11, 15.17], [-6.4, 2.63, 16.01], [-1.45, 5.48, 16.01], [-6.4, 0.11, 16.01], [-2.37, 6.85, 16.85], [-7.12, 1.37, 17.33], [-3.1, 5.6, 18.17], [-0.92, 6.85, 18.17], [-3.1, -0.11, 18.17], [-0.02, 8.2, 19.04], [-2.38, 6.85, 19.53], [-1.64, 5.38, 20.37], [-1.47, -0.01, 20.35], [-6.42, 2.85, 20.33], [-0.01, 5.51, 21.35], [-2.39, 4.12, 21.68], [-0.73, 4.15, 22.46], [-5.61, 1.32, 22.46], [-0.73, 6.79, 22.59], [-2.36, -1.37, 23.38], [0.05, 7.0, 36.4], [-5.89, -3.28, 35.64], [-1.14, 0.83, 34.87], [0.05, 7.0, 34.1], [-5.89, -3.28, 33.34], [-1.14, 0.83, 32.57], [0.05, 7.0, 31.81], [-5.89, -3.28, 31.04], [-1.14, 0.83, 30.28], [0.03, 7.01, 29.45], [-5.9, -3.27, 28.64], [-1.13, 0.87, 27.84], [0.03, 7.02, 27.1], [-5.84, -3.38, 26.32], [-1.11, 0.85, 25.48], [-0.03, 6.92, 24.71], [-3.52, 0.83, 36.4], [-2.33, 2.89, 35.64], [-4.7, 2.89, 34.87], [-3.52, 0.83, 34.1], [-2.33, 2.89, 33.34], [-4.7, 2.89, 32.57], [-3.52, 0.83, 31.81], [-2.33, 2.89, 31.04], [-4.7, 2.89, 30.28], [-3.5, 0.82, 29.45], [-2.32, 2.89, 28.64], [-4.71, 2.89, 27.92], [-3.5, 0.84, 27.09], [-2.45, 2.88, 26.31], [-4.74, 2.83, 25.54], [-3.47, 0.75, 24.68], [0.05, 2.89, 36.4], [-5.89, 0.83, 35.64], [-1.14, 4.95, 34.87], [0.05, 2.89, 34.1], [-5.89, 0.83, 33.34], [-1.14, 4.95, 32.57], [0.05, 2.89, 31.81], [-5.89, 0.83, 31.04], [-1.14, 4.95, 30.28], [0.04, 2.89, 29.41], [-5.9, 0.82, 28.66], [-1.15, 4.96, 27.91], [0.08, 2.95, 26.67], [-5.85, 0.94, 26.36], [-1.17, 4.91, 25.59], [0.73, 4.19, 24.07], [-3.52, 4.95, 36.4], [-2.33, -1.22, 35.64], [-4.7, -1.22, 34.87], [-3.52, 4.95, 34.1], [-2.33, -1.22, 33.34], [-4.7, -1.22, 32.57], [-3.52, 4.95, 31.81], [-2.33, -1.22, 31.04], [-4.7, -1.22, 30.28], [-3.51, 4.97, 29.44], [-2.32, -1.2, 28.63], [-4.69, -1.22, 27.91], [-3.53, 4.94, 27.08], [-2.34, -1.22, 26.2], [-4.74, -1.22, 25.59], [-3.6, 4.91, 24.69]], "largest_force_eV_per_A": 0.275}, "notes_on_the_results": {"warnings": ["The joined cell has rearranged, moving an atom of Al in Al₂O₃ by 1.5 Å and an atom of Mn in Co₂MnSi by 1.7 Å, and another search could end elsewhere.", "Relaxation hadn't settled in the joined cell (0.28 eV/Å)."]}, "run_times": ["structure search with the learned potential PET-MAD and D3 (184 atoms): 586 s on 16 vCPUs (AMD EPYC).", "r²SCAN+rVV10 potentials and edges of a bulk crystal in our DFT code (10 atoms): 8 s on 16 vCPUs (AMD EPYC).", "HSE06 band edges of a bulk crystal in our DFT code (10 atoms): 20 s on 16 vCPUs (Intel Xeon).", "r²SCAN+rVV10 relaxation of a slab in our DFT code, 10 runs (64 to 184 atoms): 134 to 3,845 s each on 16 vCPUs (AMD EPYC, Intel Xeon).", "r²SCAN+rVV10 single point of a slab in our DFT code, 3 runs (184 atoms): 702 to 1,465 s each on 60 vCPUs (AMD EPYC, Intel Xeon).", "r²SCAN+rVV10 single point of a slab in our DFT code, 4 runs (64 to 120 atoms): 188 to 356 s each on 16 vCPUs (AMD EPYC, Intel Xeon)."]}